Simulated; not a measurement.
{"material": "amorphous As₂₅Si₁₆Ga₁₂Te₃₃.₈Se₁₃.₂", "family": "chalcogenide glasses", "design": {"Ge": 0, "As": 25, "Sb": 0, "Si": 16, "Ga": 12, "chalcogens": {"Te": 72, "Se": 28}}, "nominal_atomic_percent": {"As": 25, "Si": 16, "Ga": 12, "Te": 33.84, "Se": 13.16}, "method": "One small cell of this glass, which a learned potential quenched from the melt. r²SCAN-D3 in the DFT code relaxed the atoms without spin, in a cell whose volume the potential had set, and HSE06 was run on the result. A gap lies between a cell's highest filled and lowest empty levels at Γ. The gap without tail states leaves about four orbitals per hundred atoms out of each band. The formation energy is from the elements' crystals, with no correction. The quench is many orders of magnitude faster than any real melt's, and the glass has no hydrogen or pores, so a deposited film may be denser or lighter. This composition may crystallise or unmix when it is really melted. In tests r²SCAN-D3 lowered the potential's resting cells by 20 to 75 meV/atom, so the potential's structures are approximate.", "check_against_measurements": "None of these values has been checked against measurements.", "atoms_in_the_cell": {"As": 20, "Ga": 10, "Se": 10, "Si": 13, "Te": 27}, "shows_crystalline_order": false, "formation_energy_ev_per_atom": -0.083, "r2scan_gap_ev": 0.146, "r2scan_gap_without_tail_states_ev": 1.163, "hse06_gap_ev": 0.266, "hse06_gap_without_tail_states_ev": 1.53, "relaxation": {"converged": true, "steps": 14, "energy_change_ev": -2.31, "largest_force_left_ev_per_angstrom": 0.048}, "structure_from_the_learned_potential": {"cubic_cell_side_angstrom": 13.553, "positions_angstrom": {"As": [[8.748, 9.193, 3.032], [4.912, 0.431, 5.4], [12.223, 0.674, 0.25], [8.965, 6.043, 5.676], [0.43, 10.986, 11.068], [3.983, 3.859, 3.804], [10.413, 10.038, 6.162], [0.463, 13.017, 3.142], [8.774, 6.74, 3.262], [4.733, 4.484, 12.243], [3.2, 1.536, 3.879], [11.079, 12.366, 12.581], [8.455, 10.292, 8.991], [4.498, 10.345, 7.784], [11.106, 5.804, 3.158], [12.936, 10.806, 13.345], [9.668, 8.118, 9.283], [12.216, 2.452, 8.271], [4.57, 10.387, 10.289], [5.303, 12.646, 7.97]], "Ga": [[0.442, 10.694, 4.158], [7.281, 2.595, 1.001], [2.385, 4.639, 5.483], [7.29, 10.565, 4.574], [4.12, 0.882, 1.621], [8.69, 2.371, 7.869], [7.704, 6.676, 12.938], [8.117, 3.189, 10.984], [1.504, 6.205, 10.981], [11.636, 4.812, 8.775]], "Se": [[7.694, 0.277, 0.404], [2.577, 7.198, 9.025], [4.936, 3.208, 0.84], [2.622, 7.818, 12.472], [2.531, 7.024, 5.359], [11.764, 9.518, 4.065], [11.47, 12.553, 8.499], [8.388, 12.708, 4.979], [6.037, 7.26, 1.037], [2.358, 3.842, 7.755]], "Si": [[0.651, 2.585, 7.004], [10.152, 7.791, 6.951], [6.839, 0.462, 4.002], [12.407, 12.738, 10.601], [12.467, 7.317, 4.374], [6.163, 13.204, 1.938], [3.884, 8.111, 10.629], [6.961, 9.273, 1.472], [5.99, 3.828, 5.037], [0.501, 12.725, 0.764], [1.145, 7.222, 3.582], [6.801, 9.616, 10.592], [12.199, 10.509, 7.711]], "Te": [[9.763, 8.306, 13.03], [7.94, 2.836, 3.628], [1.18, 5.448, 1.769], [11.523, 0.094, 2.734], [3.087, 0.071, 8.933], [8.907, 4.258, 13.253], [9.084, 0.973, 10.047], [6.33, 6.153, 5.93], [8.919, 4.823, 8.971], [12.286, 6.628, 0.949], [12.472, 5.772, 11.061], [2.277, 3.842, 11.763], [1.404, 0.155, 6.716], [0.123, 3.547, 4.736], [13.491, 1.437, 10.71], [2.674, 13.388, 13.232], [0.979, 10.331, 6.724], [6.89, 9.41, 7.02], [12.493, 6.738, 6.925], [7.828, 10.463, 12.841], [5.296, 10.845, 2.67], [6.037, 2.318, 7.066], [12.187, 9.201, 9.889], [6.338, 7.088, 10.552], [5.603, 2.564, 10.744], [10.582, 2.129, 6.15], [1.805, 9.331, 2.416]]}}, "structure_relaxed_by_dft": {"cubic_cell_side_angstrom": 13.553, "positions_angstrom": {"As": [[8.947, 9.186, 2.843], [5.125, 0.306, 5.339], [11.956, 0.682, 0.173], [9.079, 6.076, 5.501], [0.487, 11.052, 10.982], [3.964, 3.792, 3.933], [10.627, 9.958, 6.078], [0.012, 13.071, 3.173], [9.103, 6.717, 3.102], [4.574, 4.51, 12.472], [3.325, 1.422, 4.011], [11.09, 12.345, 12.376], [8.271, 10.308, 8.802], [4.319, 11.529, 8.482], [11.385, 5.716, 3.118], [12.909, 10.818, 13.206], [9.526, 8.174, 9.139], [12.129, 2.289, 8.141], [4.511, 10.52, 10.742], [5.4, 0.009, 9.309]], "Ga": [[0.423, 10.823, 4.167], [7.241, 2.51, 0.843], [2.466, 4.587, 5.71], [7.636, 10.47, 4.594], [4.051, 0.763, 1.693], [8.715, 2.175, 7.672], [7.475, 6.545, 12.851], [7.918, 3.165, 10.64], [1.47, 6.184, 11.022], [11.574, 4.585, 8.717]], "Se": [[7.811, 0.211, 0.282], [2.568, 7.222, 9.084], [4.91, 3.037, 0.871], [2.444, 7.869, 12.575], [2.795, 6.967, 5.502], [11.897, 9.348, 4.102], [11.554, 12.59, 8.354], [8.602, 12.658, 5.009], [5.894, 7.231, 0.997], [2.119, 3.986, 8.027]], "Si": [[0.644, 2.588, 7.025], [10.135, 7.788, 6.893], [7.038, 0.359, 3.954], [12.487, 12.771, 10.499], [12.712, 7.145, 4.479], [6.235, 13.251, 1.862], [3.667, 8.25, 10.744], [7.036, 9.105, 1.472], [6.068, 3.819, 4.928], [0.242, 12.784, 0.79], [1.426, 7.241, 3.736], [6.698, 9.61, 10.533], [12.36, 10.539, 7.712]], "Te": [[9.676, 7.997, 12.788], [7.989, 2.746, 3.467], [1.503, 5.49, 1.897], [11.035, 13.079, 2.404], [2.778, 0.029, 9.456], [8.715, 4.162, 13.0], [8.762, 0.82, 9.909], [6.45, 6.234, 5.614], [8.887, 4.735, 8.685], [12.676, 6.665, 1.049], [12.372, 5.709, 10.937], [2.119, 3.853, 12.006], [1.663, 0.292, 6.844], [0.263, 3.488, 4.699], [13.352, 1.524, 10.736], [2.569, 13.209, 13.429], [1.041, 10.246, 6.681], [6.564, 9.593, 6.919], [12.468, 6.674, 7.057], [8.019, 10.221, 12.81], [5.584, 10.866, 2.661], [5.978, 2.201, 6.973], [12.288, 9.225, 9.911], [6.223, 7.111, 10.51], [5.346, 3.363, 10.303], [10.603, 2.179, 5.924], [1.914, 9.414, 2.593]]}}, "run_times": ["a learned potential's quench at 0.5 K/ps in LAMMPS, 4 melts to a run, 4 runs (399 to 401 atoms): 6,532 to 7,281 s each on 4 vCPUs (AMD EPYC).", "a learned potential's quench of 6 small cells in LAMMPS (81 atoms): 276 s on 4 vCPUs (AMD EPYC).", "r²SCAN-D3 relaxation, 6 runs (80 to 82 atoms): 106 to 595 s each on 16 vCPUs (AMD EPYC, Intel Xeon).", "r²SCAN-D3 single point, 6 runs (80 to 82 atoms): 12 to 55 s each on 16 vCPUs (AMD EPYC, Intel Xeon).", "HSE06 single point, 6 runs (80 to 82 atoms): 37 to 63 s each on 16 vCPUs (AMD EPYC, Intel Xeon)."]}